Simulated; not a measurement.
{"formula": "SrIn2N2", "space_group": "P6_3/mmc", "property": "effective masses", "method": {"name": "r²SCAN without spin–orbit coupling or phonons, as the bare bands' conductivity masses, averaged over each edge's carriers at 300 K", "program": "The DFT code and BoltzTraP2 26.3.1"}, "notes": ["A carrier's mass is the harmonic mean over directions.", "The distance to the next band is the least at one k-point, among the states within 0.1 eV of the edge."], "caution": "Some of these results are doubtful; see the notes after them.", "structure": {"cell": {"a": 3.51, "c": 16.485}, "sites": [["Sr", "2a", 0, 0, 0], ["In", "4f", "1/3", "2/3", 0.1652], ["N", "4f", "1/3", "2/3", 0.6019]], "relaxed_in": "r²SCAN", "starting_structure": "a guess, made by putting other elements into another crystal's structure, and relaxing or resizing it with learned potentials"}, "values": {"electron_mass_mₑ": 0.12, "electron_masses_by_direction_mₑ": {"in the ab plane": 0.16, "along c": 0.08}, "electron_density_of_states_mass_mₑ": 0.12, "effective_density_of_conduction_states_at_300_K_per_cm3": 1e+18, "conduction_bottom_at": "Γ", "distance_to_the_next_conduction_band_eV": 1.3, "hole_mass_mₑ": 0.37, "hole_masses_by_direction_mₑ": {"in the ab plane": 2.5, "along c": 0.14}, "hole_density_of_states_mass_mₑ": 1.2, "effective_density_of_valence_states_at_300_K_per_cm3": 3.1e+19, "valence_top_at": "Γ", "distance_to_the_next_valence_band_eV": 0.56}, "ground_state": {"method": "r²SCAN", "program": "dft", "energy_above_hull_meV_per_atom": 0, "magnetic_order": "none"}, "notes_on_the_results": {"notes": ["The gap of these bands, 0.62 eV, is well under HSE06's with spin–orbit coupling, 1.11, so a light band's mass is probably too light.", "The remaining notes are on the crystal's structure and ground state.", "At its size, the gap in r²SCAN is typically 20 to 40% too narrow, by our tests, and can be under half the real one."], "on_the_method": {"known_error": "These bands' gap is far from HSE06's, which our tests don't cover, and a light band's mass can then be off by a factor of two or more."}}, "run_times": {"this_property": ["r²SCAN single point with band energies, 3 runs (10 atoms, 162 k-points): from 12 s (bands at 97 k-points) to 18 s (bands at 86 k-points) on 4 vCPUs (AMD EPYC), summing to 43 s.", "r²SCAN single point with band energies, 3 runs (10 atoms, 162 k-points): from 8 s (bands at 134 k-points) to 10 s (bands at 320 k-points) on 16 vCPUs (AMD EPYC), summing to 26 s.", "BoltzTraP2, band interpolation and Boltzmann transport (10 atoms, 3 bands, 327 irreducible k-points): 25 s on 4 vCPUs (AMD EPYC).", "Together these used 11 vCPU-minutes."]}}